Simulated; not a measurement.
{"formula": "BaSi2P2", "space_group": "P4_2mc", "property": "orbital make-up of the electronic states", "method": {"name": "r²SCAN, with Löwdin's projections of the states", "program": "our DFT code", "known_error": "In our tests on 61 crystals, our DFT code and VASP agreed within 0.05 eV on a centre and 1 point on a share nine times in ten, but another choice of orbitals often changes a share by 10 to 60% of itself, and typically moves a centre by 0.1 eV, or by 0.3 for an early metal's d and 0.7 for a metal's p."}, "notes": ["Our DFT code projects the states on free atoms' orbitals, made orthogonal by Löwdin's method, and our own script averages over energy, so counts and shares are approximate.", "A shell's centre is the mean energy of the middle 80% of its filled states, over all its element's atoms, and its marks are the means around their 10% and 90% points. Its count includes its share of the bonds, so a formally empty shell has one too.", "Energies are from the valence-band top, and states are counted down to −17 eV. A shell may have gaps between its marks, so its centre is a mean and needn't be a level. Weight in a distant band can pull a mark far out, and the centre too.", "The shares of the highest filled and the lowest empty state are means over any states that are degenerate with them. Those within 0.3 eV can differ, since a flatter band nearby can outweigh that state.", "The rest of the states lies in shells that aren't named, such as most elements' outer s, or in no orbital, as between the atoms. Most metals' empty p shells aren't projected on, so their neighbours' counts and shares take in part of that weight.", "The empty d shell of Ba is projected on for the shares, and not for the counts.", "The d shell of Ba is wide enough to take in part of the neighbours' states, so its weight in the filled states can be too high.", "These states are calculated without spin–orbit coupling, which would split Ba 5p."], "structure": {"cell": {"a": 7.509, "c": 8.347}, "sites": [["Ba", "2a", 0, 0, 0], ["Ba", "2c", 0, 0.5, 0.0302], ["Si", "4e", 0.1671, 0.5, 0.6136], ["Si", "4e", 0.3347, 0.5, 0.3704], ["P", "8f", 0.2382, 0.257, 0.7578]], "relaxed_in": "r²SCAN", "starting_structure": "a guess, made by putting other elements into another crystal's structure, and relaxing or resizing it with learned potentials"}, "values": {"filled_shells": {"Ba 5p": {"electrons_per_atom": 6.0, "centre_eV": -13.49, "lower_mark_eV": -14.0, "upper_mark_eV": -12.4}, "Si 3p": {"electrons_per_atom": 2.6, "centre_eV": null, "lower_mark_eV": null, "upper_mark_eV": -1.4}, "P 3p": {"electrons_per_atom": 4.2, "centre_eV": -2.61, "lower_mark_eV": -6.6, "upper_mark_eV": -0.9}}, "shares_within_0.3_eV_of_the_valence_band_top_percent": {"P 3p": 90, "Ba 5d": 5, "Si 3p": 1, "the rest": 4}, "shares_within_0.3_eV_of_the_conduction_band_bottom_percent": {"Ba 5d": 49, "Si 3p": 18, "P 3p": 12, "the rest": 21}, "shares_of_the_highest_filled_state_percent": {"P 3p": 97, "Ba 5d": 1, "the rest": 3}, "shares_of_the_lowest_empty_state_percent": {"Ba 5d": 41, "Si 3p": 22, "P 3p": 15, "the rest": 22}}, "ground_state": {"method": "r²SCAN", "program": "our DFT code", "energy_above_hull_meV_per_atom": 0, "magnetic_order": "none"}, "notes_on_the_results": {"notes": ["Part of Si 3p lies far down, among the s bands, which pull its lower mark down to −10.4 eV, and can pull its centre too, which comes out at −4.44 eV, so neither is given as a value.", "The highest energy at which Ba 5p holds most of the states is −12.90 eV, with no empty range between that and the next filled states.", "The remaining notes are on the crystal's structure and ground state.", "At its size, the gap in r²SCAN is typically 20 to 40% too narrow, by our tests, and can be under half the real one."]}, "run_times": {"this_property": ["Our DFT code, r²SCAN single point with density of states, 2 runs (20 atoms, 4×4×4 k-mesh, 448-point k-mesh for the density of states): 44 to 48 s each on 16 vCPUs (AMD EPYC).", "Of these, the runs added for the analysis of the shells (methods run: r²SCAN) used 13 vCPU-minutes.", "Of these, the runs added for the analysis of the band edges (methods run: r²SCAN) used 12 vCPU-minutes.", "A calculation may also rest on runs that weren't added for it."]}}